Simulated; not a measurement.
{"material": "Fd-3m Si(110) on Ia-3 Dy₂O₃(110)", "family": "junctions of semiconductors and insulators", "design": {"substrate": "Dy2O3", "film": "Si", "fit": 1}, "method": "One abrupt interface between two stoichiometric slabs in vacuum, at 0 K, with the film strained to the substrate. Indices are on the axes of each space group's standard setting. Each crystal was relaxed beforehand in r²SCAN+rVV10 in VASP. The learned potential PET-MAD ranked its faces and endings, and with D3 chose the arrangement, and but for magnetic metals and some other magnets set the film's thinning and inner displacements and each slab's far face, which DFT holds as they are. r²SCAN+rVV10 in our DFT code (PAW, 480 eV, dipole correction) relaxed up to 6 Å on each side of the interface, and the same atoms of each slab alone, for up to three pairs of endings. The values are those of the pair with the highest work of separation less the cost of its two cuts, which is the potential's less what the bare slabs gain in DFT. Band edges are those of the unstrained bulk crystals in HSE06, plus any spin–orbit shift from r²SCAN in VASP, lined up by the atoms' potentials in each slab's middle, and followed to the interface along any field there.", "check_against_measurements": {"summary": "The valence offsets were compared with published measurements on 103 pairs, whatever face was measured, and the conduction offsets on 40, many of them derived from measured gaps. They were 0.91 and 0.93 eV off (root mean square). Half of the valence offsets were within 0.38 eV, but 19 missed by over 1 eV, and the worst by 3.9 eV. Sorted afterwards, those with a face that is said to be made neutral by a partly filled plane, or with a warning of a field, did no better than predicting no change, and those with a gap of over 6 eV were about 1.2 eV off. The work and the dipole are unchecked. About a fifth of the library was added after this comparison: most of its magnets, ordered alloys and semimetals, every crystal of over 24 atoms, and those with Pr, Nd or a noble gas.", "properties": {"valence offset": {"bar": "missed, with a mean error in a change of 0.92 eV, against a bar of 0.35 and 1.76 for predicting no change", "least_change_taken_as_resolved": "0.95 eV"}, "conduction offset": {"bar": "missed, with a mean error in a change of 0.70 eV, against a bar of 0.35 and 1.42 for predicting no change", "least_change_taken_as_resolved": "0.95 eV"}}}, "known_limit": "Where our DFT code holds a lanthanide's 4f shell in the core, it uses pslibrary's PAW files with an added f projector. That projector was set by agreement with VASP, so a repeat in VASP isn't wholly independent. Our DFT code often warns that a k-mesh, which is shifted off Γ, lacks the crystal's symmetry. For 107 bulk crystals with that warning, the HSE06 gaps were within 0.1 eV of VASP's. Its effect on the slabs is untested.", "warnings": ["The 4f electrons of Dy are held in the core, as for a trivalent atom, by pslibrary's PAW files with an added f projector that was set by agreement with VASP.", "Only those faces of Dy₂O₃ that have small cells were tried, so it may have one of lower energy.", "Nothing tests how far the two crystals would react in time, or whether this interface could be grown. Other faces, endings or oxygen contents can give very different values."], "caution": "Some of these results are doubtful; see the notes after them.", "substrate": {"formula": "Dy2O3", "space_group": "Ia-3", "lattice_lengths_A": [10.57, 10.57, 10.57], "face": "(110)", "cells_in_the_ending": 1, "outer_planes_before_relaxing": "DyO₃, Dy₃O₂ at 0.4 Å, O at 0.6 Å, Dy₃O₃ at 2.1 Å", "on_the_relaxed_bare_face": "each element's outermost atom lies at a depth of 0.0 Å for O and 0.2 Å for Dy", "hse06_gap_eV": 5.49, "r2scan_rvv10_gap_without_spin_orbit_coupling_eV": 4.43, "spin_orbit_coupling_included": true, "bare_ionisation_energy_eV": 6.06, "bare_electron_affinity_eV": 0.57}, "film": {"formula": "Si", "space_group": "Fd-3m", "lattice_lengths_A": [5.431, 5.431, 5.431], "face": "(110)", "cells_in_the_ending": 1, "outer_planes_before_relaxing": "Si₂, Si₂ at 1.9 Å", "note": "The lattice lengths are the unstrained crystal's, and the bare levels the strained film's.", "hse06_gap_eV": 1.12, "r2scan_rvv10_gap_without_spin_orbit_coupling_eV": 0.72, "spin_orbit_coupling_included": false, "bare_ionisation_energy_eV": 5.47, "bare_electron_affinity_eV": 4.36}, "fit": "4 cells of Si(110) on 1 of Dy₂O₃(110), with [1-11] along [1-1-1], in 79.0 Å² and 204 atoms; the film is strained by −2.7% and −2.7% in the plane and +1.8% along its normal", "values": {"valence_offset_eV": 3.28, "conduction_offset_eV": -1.1, "work_of_separation_J_per_m2": 2.01, "shortest_distance_across_A": 1.69, "interface_dipole_eV": 2.69, "alignment": "straddling (type I), with the lower conduction edge in Si and the higher valence edge in Si"}, "standard_errors": {"valence_offset_eV": 0.36, "conduction_offset_eV": 0.36, "interface_dipole_eV": 0.46, "shortest_distance_across_A": 0.02}, "definitions": {"valence_offset_eV": "The film's valence edge less the substrate's.", "conduction_offset_eV": "The film's conduction edge less the substrate's.", "work_of_separation_J_per_m2": "The energy to part the interface into two relaxed slabs, with the film still strained.", "shortest_distance_across_A": "The shortest distance between an atom of the substrate and one of the film.", "interface_dipole_eV": "How far joining raises the film's levels against the substrate's, from where a common vacuum level puts them.", "standard_errors": "Rough allowances for tied endings, a field in a slab, charge in r²SCAN's bands or a semimetal's gap on the k-mesh. They aren't statistical, and leave out the method's own error."}, "search": ["the learned potential PET-MAD, with D3's dispersion, relaxed 32 placings of 2 pairs of endings, and has a work of separation of 2.12 J/m² for this one", "Dy₂O₃ ends, before relaxing and in one cell of its face, in DyO₃, Dy₃O₂ at 0.4 Å, O at 0.6 Å, Dy₃O₃ at 2.1 Å", "Si ends, before relaxing and in one cell of its face, in Si₂, Si₂ at 1.9 Å", "the far face of Si, away from the interface, is capped with hydrogen, which the count of atoms includes", "the potential has no spin, and was given Y in place of Dy"], "other_endings": ["in the same DFT with Dy₂O₃ ending in Dy₃O₃, DyO₃ at 0.4 Å, DyO₃ at 1.9 Å, Dy₃O₂ at 2.2 Å, which ranks 0.01 J/m² behind: valence offset +4.00 eV, conduction offset −0.37 eV, dipole +3.62 eV and work of separation 2.00 J/m², with a bare ionisation energy of 5.86 eV for Dy₂O₃ and Si–O nearest across (its joined cell's furthest atom, of O, moved 1.13 Å; less sure, for states deep in a bare slab's gap)", "another pair of endings ties with the first, in this ranking or in the potential's alone, so its values could have come first"], "bonding": "shortest distance across 1.69 Å (Si–O, the film's atom first); contacts within 1.17 times their covalent radii and 0.7 Å of both atoms' shortest: Si–O 3.8 per nm² at 1.69–1.71 Å, Si–Dy 7.6 per nm² at 2.92–3.15 Å", "structure": {"cell_A": [[9.154, 0.0, 0.0], [-3.051, 8.63, 0.0], [0.0, 0.0, 56.0]], "symbols": "Dy O O O Dy Dy O O O Dy O Dy O O Dy Dy O O Dy O Dy O O O Dy Dy O O O Dy O Dy O O Dy Dy O O Dy O Dy O O O Dy Dy O O O Dy O Dy O O Dy Dy O O Dy O Dy O O O Dy Dy O O O Dy O Dy O O Dy Dy O O Dy O Dy O O O Dy Dy O O O Dy O Dy O O Dy Dy O O Dy O Si Si Si Si Si Si Si Si Si Si Si Si Si Si Si Si Si Si Si Si Si Si Si Si H H Si Si Si Si Si Si Si Si Si Si Si Si Si Si Si Si Si Si Si Si Si Si Si Si H H Si Si Si Si Si Si Si Si Si Si Si Si Si Si Si Si Si Si Si Si Si Si Si Si H H Si Si Si Si Si Si Si Si Si Si Si Si Si Si Si Si Si Si Si Si Si Si Si Si H H", "substrate_atoms": 100, "positions_from_the_learned_potential_A": [[1.73, 5.12, 7.17], [5.41, 7.99, 7.14], [5.15, 0.82, 7.13], [3.92, 5.13, 7.21], [4.37, 2.92, 7.38], [-1.75, 7.25, 7.39], [6.48, 3.27, 7.53], [2.04, 3.06, 7.46], [-0.43, 5.51, 7.34], [7.3, 1.18, 7.55], [-0.76, 8.54, 8.76], [4.39, 6.59, 8.76], [2.03, 6.39, 8.89], [-0.49, 2.27, 9.04], [-1.5, 4.28, 9.01], [1.5, 8.61, 9.08], [6.59, 6.32, 9.16], [4.01, 2.17, 9.4], [1.68, 2.01, 9.36], [6.78, 0.09, 9.41], [-1.33, 7.39, 10.78], [6.59, 3.24, 10.83], [4.06, 5.6, 10.8], [-0.47, 5.25, 10.91], [1.72, 5.67, 11.0], [7.81, 1.36, 10.99], [2.05, 3.47, 11.07], [0.83, 7.83, 11.15], [0.85, 0.79, 11.16], [4.39, 3.39, 11.23], [3.9, 8.62, 12.54], [7.43, 4.45, 12.62], [-2.32, 6.71, 12.63], [3.78, 1.84, 12.77], [4.58, 6.47, 12.86], [1.53, 2.16, 12.86], [-0.73, 2.48, 12.95], [2.32, 6.24, 13.09], [1.72, 8.49, 13.1], [5.25, 4.32, 13.18], [7.82, 0.94, 14.49], [2.2, 3.51, 14.56], [-0.85, 5.11, 14.57], [1.0, 0.86, 14.65], [-1.72, 7.27, 14.73], [4.38, 2.96, 14.73], [0.47, 7.7, 14.8], [5.11, 7.37, 14.88], [5.63, 1.09, 14.89], [1.33, 5.53, 14.97], [5.38, 4.23, 16.28], [1.33, 2.3, 16.36], [8.16, 2.11, 16.37], [2.58, 6.61, 16.51], [4.58, 0.0, 16.6], [-1.53, 4.32, 16.6], [3.53, 2.02, 16.68], [-2.05, 6.52, 16.83], [4.77, 6.33, 16.84], [0.73, 4.4, 16.92], [4.77, 3.1, 18.22], [0.47, 7.54, 18.3], [1.0, 1.26, 18.31], [5.63, 0.93, 18.39], [7.82, 1.36, 18.46], [1.72, 5.67, 18.46], [5.11, 7.77, 18.54], [6.95, 3.52, 18.62], [3.9, 5.12, 18.63], [-1.72, 7.69, 18.71], [0.83, 4.29, 20.03], [4.39, 0.14, 20.11], [3.8, 2.39, 20.15], [6.83, 6.17, 20.28], [1.52, 2.14, 20.35], [4.59, 6.46, 20.33], [2.36, 6.8, 20.38], [8.39, 1.88, 20.58], [-1.35, 4.18, 20.57], [-0.87, 8.62, 20.62], [1.75, 5.27, 21.93], [5.26, 7.77, 22.19], [5.22, 0.84, 22.15], [4.11, 5.15, 22.11], [4.39, 2.96, 22.26], [-1.69, 7.33, 22.23], [6.58, 3.42, 22.34], [2.15, 3.09, 22.36], [-0.48, 5.46, 22.38], [7.43, 1.2, 22.45], [2.35, 0.15, 23.47], [4.31, 6.54, 23.85], [2.2, 6.67, 23.45], [-0.37, 2.35, 23.59], [-1.31, 4.24, 24.02], [1.39, 8.52, 24.06], [6.62, 6.24, 24.58], [3.94, 2.12, 24.62], [1.63, 2.04, 24.23], [6.75, 0.01, 24.65], [3.36, 1.48, 47.69], [1.05, 1.46, 47.69], [3.37, 4.72, 45.74], [4.1, 2.53, 45.74], [3.36, 1.48, 43.79], [1.06, 1.46, 43.79], [3.36, 4.72, 41.84], [4.1, 2.53, 41.84], [3.36, 1.48, 39.89], [1.05, 1.45, 39.89], [3.36, 4.72, 37.94], [4.1, 2.53, 37.93], [3.36, 1.48, 35.98], [1.05, 1.45, 35.98], [3.36, 4.72, 34.03], [4.1, 2.53, 34.03], [3.36, 1.48, 32.07], [1.05, 1.45, 32.07], [3.37, 4.73, 30.12], [4.09, 2.52, 30.08], [3.39, 1.49, 28.07], [1.07, 1.44, 28.24], [3.35, 4.84, 26.16], [4.27, 2.73, 26.17], [3.89, 2.23, 48.87], [0.52, 0.71, 48.87], [3.36, 7.96, 47.69], [1.05, 7.93, 47.69], [6.42, 2.57, 45.74], [7.16, 0.37, 45.74], [3.36, 7.95, 43.79], [1.06, 7.93, 43.79], [6.41, 2.56, 41.84], [7.16, 0.37, 41.84], [3.36, 7.96, 39.89], [1.05, 7.93, 39.89], [6.41, 2.56, 37.94], [7.16, 0.37, 37.93], [3.36, 7.96, 35.98], [1.05, 7.93, 35.98], [6.41, 2.56, 34.03], [7.16, 0.37, 34.03], [3.36, 7.96, 32.07], [1.05, 7.93, 32.07], [6.4, 2.55, 30.16], [7.13, 0.36, 30.08], [3.33, 7.97, 28.07], [1.01, 7.89, 28.15], [6.56, 2.78, 26.27], [7.21, 0.57, 26.17], [6.94, 0.07, 48.87], [0.52, 7.19, 48.87], [0.31, 3.64, 47.69], [7.16, 3.62, 47.69], [0.31, 6.88, 45.74], [1.05, 4.69, 45.74], [0.31, 3.64, 43.79], [7.16, 3.61, 43.79], [0.31, 6.88, 41.84], [1.05, 4.69, 41.84], [0.31, 3.64, 39.89], [7.16, 3.61, 39.89], [0.31, 6.88, 37.94], [1.05, 4.69, 37.93], [0.31, 3.64, 35.98], [7.16, 3.61, 35.98], [0.31, 6.88, 34.03], [1.05, 4.69, 34.03], [0.31, 3.64, 32.07], [7.16, 3.61, 32.07], [0.3, 6.88, 30.13], [1.07, 4.7, 30.13], [0.35, 3.65, 28.18], [7.19, 3.64, 28.27], [0.3, 6.77, 26.24], [1.02, 4.55, 26.14], [0.84, 4.39, 48.87], [6.63, 2.87, 48.87], [6.41, 5.8, 47.69], [4.11, 5.77, 47.69], [0.31, 0.41, 45.74], [-2.0, 6.85, 45.74], [6.41, 5.8, 43.79], [4.11, 5.77, 43.79], [0.31, 0.4, 41.84], [-2.0, 6.85, 41.84], [6.41, 5.8, 39.89], [4.1, 5.77, 39.89], [0.31, 0.4, 37.94], [-2.0, 6.85, 37.93], [6.41, 5.8, 35.98], [4.1, 5.77, 35.98], [0.31, 0.4, 34.03], [-2.0, 6.85, 34.03], [6.41, 5.8, 32.07], [4.1, 5.77, 32.07], [0.3, 0.39, 30.16], [-2.01, 6.84, 30.08], [6.39, 5.8, 28.1], [4.07, 5.77, 28.15], [0.34, 0.41, 26.33], [-2.01, 6.86, 26.08], [-2.21, 6.55, 48.87], [3.57, 5.03, 48.87]], "relaxed_positions_A": [[1.73, 5.12, 7.17], [5.41, 7.99, 7.14], [5.15, 0.82, 7.13], [3.92, 5.13, 7.21], [4.37, 2.92, 7.38], [-1.75, 7.25, 7.39], [6.48, 3.27, 7.53], [2.04, 3.06, 7.46], [-0.43, 5.51, 7.34], [7.3, 1.18, 7.55], [-0.76, 8.54, 8.76], [4.39, 6.59, 8.76], [2.03, 6.39, 8.89], [-0.49, 2.27, 9.04], [-1.5, 4.28, 9.01], [1.5, 8.61, 9.08], [6.59, 6.32, 9.16], [4.01, 2.17, 9.4], [1.68, 2.01, 9.36], [6.78, 0.09, 9.41], [-1.33, 7.39, 10.78], [6.59, 3.24, 10.83], [4.06, 5.6, 10.8], [-0.47, 5.25, 10.91], [1.72, 5.67, 11.0], [7.81, 1.36, 10.99], [2.05, 3.47, 11.07], [0.83, 7.83, 11.15], [0.85, 0.79, 11.16], [4.39, 3.39, 11.23], [3.9, 8.62, 12.54], [7.43, 4.45, 12.62], [-2.32, 6.71, 12.63], [3.78, 1.84, 12.77], [4.58, 6.47, 12.86], [1.53, 2.16, 12.86], [-0.73, 2.48, 12.95], [2.32, 6.24, 13.09], [1.72, 8.49, 13.1], [5.25, 4.32, 13.18], [7.82, 0.94, 14.49], [2.2, 3.51, 14.56], [-0.85, 5.11, 14.57], [1.0, 0.86, 14.65], [-1.72, 7.27, 14.73], [4.38, 2.96, 14.73], [0.47, 7.7, 14.8], [5.11, 7.37, 14.88], [5.63, 1.09, 14.89], [1.33, 5.53, 14.97], [5.38, 4.23, 16.28], [1.33, 2.3, 16.36], [8.16, 2.11, 16.37], [2.58, 6.61, 16.51], [4.58, 0.0, 16.6], [-1.53, 4.32, 16.6], [3.53, 2.02, 16.68], [-2.05, 6.52, 16.83], [4.77, 6.33, 16.84], [0.73, 4.4, 16.92], [4.77, 3.1, 18.22], [0.47, 7.54, 18.3], [1.0, 1.26, 18.31], [5.63, 0.93, 18.39], [7.82, 1.36, 18.46], [1.72, 5.67, 18.46], [5.11, 7.77, 18.54], [6.95, 3.52, 18.62], [3.9, 5.12, 18.63], [-1.72, 7.69, 18.71], [0.84, 4.28, 20.0], [4.38, 0.14, 20.11], [3.8, 2.4, 20.14], [6.83, 6.16, 20.25], [1.52, 2.14, 20.36], [4.59, 6.46, 20.33], [2.34, 6.8, 20.37], [8.39, 1.89, 20.56], [-1.34, 4.18, 20.57], [-0.86, 8.61, 20.62], [1.75, 5.25, 21.93], [5.25, 7.78, 22.14], [5.19, 0.83, 22.13], [4.1, 5.15, 22.09], [4.39, 2.96, 22.27], [-1.71, 7.31, 22.23], [6.6, 3.41, 22.31], [2.13, 3.05, 22.37], [-0.46, 5.45, 22.33], [7.41, 1.19, 22.43], [2.32, 0.12, 23.5], [4.3, 6.56, 23.82], [2.19, 6.69, 23.43], [-0.38, 2.31, 23.6], [-1.29, 4.22, 23.98], [1.38, 8.53, 24.04], [6.65, 6.28, 24.43], [3.95, 2.14, 24.54], [1.62, 2.02, 24.24], [6.73, 0.04, 24.57], [3.42, 1.57, 47.62], [1.11, 1.54, 47.62], [3.42, 4.81, 45.67], [4.16, 2.61, 45.67], [3.42, 1.56, 43.72], [1.11, 1.54, 43.72], [3.42, 4.8, 41.77], [4.16, 2.61, 41.77], [3.42, 1.57, 39.82], [1.11, 1.54, 39.82], [3.42, 4.8, 37.86], [4.16, 2.61, 37.86], [3.42, 1.57, 35.91], [1.11, 1.54, 35.91], [3.42, 4.8, 33.95], [4.16, 2.61, 33.95], [3.42, 1.57, 32.0], [1.11, 1.54, 32.0], [3.44, 4.79, 30.05], [4.14, 2.58, 29.98], [3.42, 1.53, 27.95], [1.11, 1.5, 28.19], [3.41, 4.89, 26.08], [4.28, 2.77, 26.09], [3.94, 2.31, 48.8], [0.58, 0.8, 48.8], [3.42, 8.04, 47.62], [1.11, 8.01, 47.62], [6.47, 2.65, 45.67], [7.21, 0.46, 45.67], [3.42, 8.04, 43.72], [1.11, 8.01, 43.72], [6.47, 2.64, 41.77], [7.21, 0.46, 41.77], [3.42, 8.04, 39.82], [1.11, 8.01, 39.82], [6.47, 2.64, 37.86], [7.21, 0.46, 37.86], [3.42, 8.04, 35.91], [1.11, 8.01, 35.91], [6.47, 2.64, 33.95], [7.21, 0.46, 33.95], [3.42, 8.04, 32.0], [1.11, 8.01, 32.0], [6.44, 2.65, 30.07], [7.17, 0.45, 30.0], [3.37, 8.03, 28.02], [1.03, 7.93, 28.07], [6.56, 2.83, 26.18], [7.17, 0.62, 26.09], [7.0, 0.16, 48.8], [0.58, 7.27, 48.8], [0.37, 3.72, 47.62], [7.21, 3.7, 47.62], [0.37, 6.96, 45.67], [1.11, 4.77, 45.67], [0.37, 3.72, 43.72], [7.22, 3.7, 43.72], [0.37, 6.96, 41.77], [1.11, 4.77, 41.77], [0.37, 3.72, 39.82], [7.21, 3.69, 39.82], [0.37, 6.96, 37.86], [1.11, 4.77, 37.86], [0.37, 3.72, 35.91], [7.21, 3.69, 35.91], [0.37, 6.96, 33.95], [1.11, 4.77, 33.95], [0.37, 3.72, 32.0], [7.21, 3.69, 32.0], [0.36, 6.94, 30.07], [1.13, 4.76, 30.04], [0.39, 3.71, 28.1], [7.24, 3.73, 28.18], [0.31, 6.69, 26.22], [1.09, 4.53, 26.02], [0.89, 4.47, 48.8], [6.68, 2.95, 48.8], [6.47, 5.88, 47.62], [4.16, 5.86, 47.62], [0.37, 0.49, 45.67], [-1.94, 6.93, 45.67], [6.47, 5.88, 43.72], [4.16, 5.85, 43.72], [0.37, 0.49, 41.77], [-1.94, 6.93, 41.77], [6.47, 5.88, 39.82], [4.16, 5.85, 39.82], [0.37, 0.49, 37.86], [-1.94, 6.93, 37.86], [6.47, 5.88, 35.91], [4.16, 5.85, 35.91], [0.37, 0.49, 33.95], [-1.94, 6.93, 33.95], [6.47, 5.88, 32.0], [4.16, 5.85, 32.0], [0.33, 0.46, 30.11], [-1.95, 6.93, 30.01], [6.46, 5.91, 28.03], [4.13, 5.85, 28.06], [0.25, 0.33, 26.4], [-1.94, 6.92, 25.89], [-2.16, 6.63, 48.8], [3.63, 5.11, 48.8]], "largest_force_eV_per_A": 0.052}, "notes_on_the_results": {"warnings": ["Alone, the slab of Si has states deep in its gap, as a face that isn't fully reconstructed does. Its bare levels, the dipole and the work may therefore be far from a real surface's, and so may the line-up where the crystals hardly bond.", "The joined cell has next to no gap in r²SCAN, so the offsets depend on how the states there are filled."]}, "run_times": ["structure search with the learned potential PET-MAD and D3 (204 atoms): 508 s on 16 vCPUs (AMD EPYC).", "r²SCAN+rVV10 potentials and edges of a bulk crystal in our DFT code, 2 runs (2 to 40 atoms): 5 to 9 s each on 16 vCPUs (AMD EPYC, Intel Xeon).", "HSE06 band edges of a bulk crystal in our DFT code (40 atoms): 116 s on 60 vCPUs (AMD EPYC).", "HSE06 band edges of a bulk crystal in our DFT code (2 atoms): 6 s on 16 vCPUs (Intel Xeon).", "r²SCAN+rVV10 relaxation of a slab in our DFT code, 5 runs (100 to 204 atoms): 55 to 725 s each on 16 vCPUs (AMD EPYC).", "r²SCAN+rVV10 single point of a slab in our DFT code, 5 runs (100 to 204 atoms): 71 to 559 s each on 16 vCPUs (AMD EPYC, Intel Xeon)."]}